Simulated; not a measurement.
{"series": "Ordered monolayers: R = octadecyl; bare Ta(110); 5.21 molecules per nm²", "what_changes": "the head", "about": "These values are gathered from the members' own records, and the series may have further members that aren't given here. A pair of members is compared in the methods that have both. The methods disagree on it if two put it in opposite orders, each by more than any stated margin, and it's otherwise too close to tell if one is within that margin. Signs are counted likewise. A percentage is null where the mean size is within the margin. Agreement between methods doesn't show that they're right.", "quantities": [{"quantity": "the energy of the equation, per molecule, in eV", "methods_and_checks": ["Plane-wave PAW DFT in VASP 6.6.1, at 0 K with no vibrations. rev-vdW-DF2 relaxed the structures, and r²SCAN+rVV10, optB88-vdW and BEEF-vdW are single points on those. These calculations missed our marks against measured monolayers, as their changes of work function are off by 69 to 87%, mostly too negative, and their energies are unchecked. A second, harder search of 55 random layers found a packing over 0.1 eV lower for 3 of them, by up to 0.3 eV (16%). It moved their changes of work function, which depend strongly on the packing, by about 0.14 eV (12%) on average, and by up to 1.6 eV."], "members": [{"member": "R–COOH → RCOO* + ½ H₂", "note": "A carboxylate has bent over, and binds through its carbon too, with two single C–O bonds. Its dipole is unlike the upright form's.", "rev-vdW-DF2": -4.59, "r²SCAN+rVV10": -4.97, "optB88-vdW": -5.23, "BEEF-vdW": -3.62}, {"member": "R–C≡CH → RCC* + ½ H₂", "rev-vdW-DF2": -5.3, "r²SCAN+rVV10": -5.7, "optB88-vdW": -5.76, "BEEF-vdW": -4.62}, {"member": "R–NH₂ → RNH₂*", "rev-vdW-DF2": -2.38, "r²SCAN+rVV10": -2.46, "optB88-vdW": -3.01, "BEEF-vdW": -1.84}, {"member": "R–OH → RO* + ½ H₂", "rev-vdW-DF2": -3.57, "r²SCAN+rVV10": -3.77, "optB88-vdW": -4.23, "BEEF-vdW": -2.98}, {"member": "R–PO(OH)₂ → RPO₃* + H₂", "rev-vdW-DF2": -5.0, "r²SCAN+rVV10": -5.43, "optB88-vdW": -5.76, "BEEF-vdW": -4.19}, {"member": "R–PO(OH)₂ → RPO₃H* + ½ H₂", "rev-vdW-DF2": -4.46, "r²SCAN+rVV10": -4.75, "optB88-vdW": -5.21, "BEEF-vdW": -3.56}, {"member": "R–SH → RS* + ½ H₂", "rev-vdW-DF2": -4.04, "r²SCAN+rVV10": -4.36, "optB88-vdW": -4.59, "BEEF-vdW": -3.27}, {"member": "R–SO₃H → RSO₃* + ½ H₂", "rev-vdW-DF2": -3.86, "r²SCAN+rVV10": -4.15, "optB88-vdW": -4.63, "BEEF-vdW": -3.14}], "agreement": {"margin": 0.1, "all methods": {"on_each_member's_sign": {"agree": 8, "disagree": 0}, "on_each_pair's_order": {"agree": 25, "disagree": 0, "too_close_to_tell": 3}}, "r²SCAN+rVV10 against rev-vdW-DF2": {"on_each_member's_sign": {"agree": 8, "disagree": 0}, "on_each_pair's_order": {"agree": 28, "disagree": 0}, "mean_difference": -0.299, "mean_absolute_difference_as_percent_of_the_mean_size": 7.2, "mean_absolute_difference_in_changes_between_members_as_percent_of_their_mean_size": 12.4}, "optB88-vdW against rev-vdW-DF2": {"on_each_member's_sign": {"agree": 8, "disagree": 0}, "on_each_pair's_order": {"agree": 25, "disagree": 0, "too_close_to_tell": 3}, "mean_difference": -0.653, "mean_absolute_difference_as_percent_of_the_mean_size": 15.7, "mean_absolute_difference_in_changes_between_members_as_percent_of_their_mean_size": 11.9}, "BEEF-vdW against rev-vdW-DF2": {"on_each_member's_sign": {"agree": 8, "disagree": 0}, "on_each_pair's_order": {"agree": 27, "disagree": 0, "too_close_to_tell": 1}, "mean_difference": 0.747, "mean_absolute_difference_as_percent_of_the_mean_size": 18.0, "mean_absolute_difference_in_changes_between_members_as_percent_of_their_mean_size": 16.6}}}, {"quantity": "the change of work function, in eV", "methods_and_checks": ["Plane-wave PAW DFT in VASP 6.6.1, at 0 K with no vibrations. rev-vdW-DF2 relaxed the structures, and r²SCAN+rVV10, optB88-vdW and BEEF-vdW are single points on those. These calculations missed our marks against measured monolayers, as their changes of work function are off by 69 to 87%, mostly too negative, and their energies are unchecked. A second, harder search of 55 random layers found a packing over 0.1 eV lower for 3 of them, by up to 0.3 eV (16%). It moved their changes of work function, which depend strongly on the packing, by about 0.14 eV (12%) on average, and by up to 1.6 eV."], "members": [{"member": "R–COOH → RCOO* + ½ H₂", "note": "A carboxylate has bent over, and binds through its carbon too, with two single C–O bonds. Its dipole is unlike the upright form's.", "rev-vdW-DF2": -1.37, "r²SCAN+rVV10": -1.54, "optB88-vdW": -1.29, "BEEF-vdW": -1.27}, {"member": "R–C≡CH → RCC* + ½ H₂", "rev-vdW-DF2": -0.94, "r²SCAN+rVV10": -1.05, "optB88-vdW": -0.89, "BEEF-vdW": -0.84}, {"member": "R–NH₂ → RNH₂*", "rev-vdW-DF2": -3.04, "r²SCAN+rVV10": -3.25, "optB88-vdW": -3.04, "BEEF-vdW": -3.04}, {"member": "R–OH → RO* + ½ H₂", "rev-vdW-DF2": -2.53, "r²SCAN+rVV10": -2.71, "optB88-vdW": -2.51, "BEEF-vdW": -2.5}, {"member": "R–PO(OH)₂ → RPO₃* + H₂", "rev-vdW-DF2": -2.93, "r²SCAN+rVV10": -3.16, "optB88-vdW": -2.87, "BEEF-vdW": -2.84}, {"member": "R–PO(OH)₂ → RPO₃H* + ½ H₂", "rev-vdW-DF2": -2.77, "r²SCAN+rVV10": -2.98, "optB88-vdW": -2.75, "BEEF-vdW": -2.71}, {"member": "R–SH → RS* + ½ H₂", "rev-vdW-DF2": -2.59, "r²SCAN+rVV10": -2.78, "optB88-vdW": -2.55, "BEEF-vdW": -2.53}, {"member": "R–SO₃H → RSO₃* + ½ H₂", "rev-vdW-DF2": -3.08, "r²SCAN+rVV10": -3.32, "optB88-vdW": -3.05, "BEEF-vdW": -3.0}], "agreement": {"margin": 0.3, "all methods": {"on_each_member's_sign": {"agree": 8, "disagree": 0}, "on_each_pair's_order": {"agree": 19, "disagree": 0, "too_close_to_tell": 9}}, "r²SCAN+rVV10 against rev-vdW-DF2": {"on_each_member's_sign": {"agree": 8, "disagree": 0}, "on_each_pair's_order": {"agree": 20, "disagree": 0, "too_close_to_tell": 8}, "mean_difference": -0.192, "mean_absolute_difference_as_percent_of_the_mean_size": 8.0, "mean_absolute_difference_in_changes_between_members_as_percent_of_their_mean_size": 5.3}, "optB88-vdW against rev-vdW-DF2": {"on_each_member's_sign": {"agree": 8, "disagree": 0}, "on_each_pair's_order": {"agree": 19, "disagree": 0, "too_close_to_tell": 9}, "mean_difference": 0.0375, "mean_absolute_difference_as_percent_of_the_mean_size": 1.6, "mean_absolute_difference_in_changes_between_members_as_percent_of_their_mean_size": 3.5}, "BEEF-vdW against rev-vdW-DF2": {"on_each_member's_sign": {"agree": 8, "disagree": 0}, "on_each_pair's_order": {"agree": 19, "disagree": 0, "too_close_to_tell": 9}, "mean_difference": 0.065, "mean_absolute_difference_as_percent_of_the_mean_size": 2.7, "mean_absolute_difference_in_changes_between_members_as_percent_of_their_mean_size": 4.7}}}]}